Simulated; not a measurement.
{"property": "wetting of a surface by a metal: the energies of its first pseudomorphic layers", "metal": "Ag", "substrate": "Hf(0001)", "series": ["Whole layers on Hf(0001), by the metal", "Whole layers of Ag, by the substrate"], "slab": "The slab was cut from the bulk crystal, and its lowest 2 atoms are held. Its cell has 8 atoms.", "method": "Plane-wave PAW DFT, with a dipole correction, a 15×15 k-mesh and 0.15 eV of Gaussian smearing, from which the energies are extrapolated to none. r²SCAN+rVV10 (cutoff 450 eV) chose the structures. PBEsol (420 eV), rev-vdW-DF2 (420 eV) and RPBE (420 eV) relaxed those again wherever they give a value, with no wider search. Each of these has its own lattice constant, with r²SCAN+rVV10's c/a. In the DFT code each final energy had a search for lower electronic states with collinear spins, which doesn't try every magnetic order. There is no spin–orbit, zero-point or thermal term, and no vibrations were calculated. The free atom is in each method's lowest state, which needn't be the real atom's.", "search": "Each layer has one atom in the face's smallest cell. It was relaxed from each deep hollow of the best stack so far. Each method then relaxed the best again from a shifted start with no symmetry, while the other places may be saddles. The buried layer began as the first, with its atom and the substrate's top one swapped. The face's smallest cell allows nothing with a longer period, such as a slightly denser or looser layer, a dislocation, a ripple, or an alloy or antiferromagnetic order within a layer, any of which could lie lower. The clean face is unreconstructed too, which favours wetting where the real one reconstructs.", "definitions": "A layer's energy is the best stack's with it less the best without it, for each atom, over the unstrained bulk metal. If the first is negative, a whole layer is lower than large islands on this bare surface, so the metal wets it in equilibrium. If it's positive, this pseudomorphic layer alone doesn't wet.", "known_errors": "This method missed our own mark against measurements. In r²SCAN+rVV10 the first layer's sign gave the observed growth in 29 of 35 pairs, and wrongly said 'wets' in 1 and 'does not wet' in 5, while guessing that metals alone are wetted gets 29. Most of the latter misses are cobalt's. Real growth needn't be in equilibrium, and no nitride or carbide was among those pairs. On twelve of their own faces, metals' layers, which should be zero, were within 0.04 eV of it (about 1% of their cohesive energies). The smallest cell can hold a layer that isn't stable. Growing a stack layer by layer can miss a lower one. ", "doubts": ["Some of these results are doubtful; see the notes after them."], "layers'_energies_over_the_bulk_metal_eV": {"layer 1": {"r²SCAN+rVV10": -0.4, "PBEsol": -0.42, "rev-vdW-DF2": -0.45, "RPBE": -0.55}, "layer 2": {"r²SCAN+rVV10": 0.16, "PBEsol": 0.16, "rev-vdW-DF2": 0.12, "RPBE": 0.09}, "layer 3": {"r²SCAN+rVV10": 0.2, "PBEsol": 0.2, "rev-vdW-DF2": 0.16, "RPBE": 0.13}}, "agreement_on_the_sign": {"layer 1": "all 4 methods agree", "layer 2": "all 4 methods agree", "layer 3": "all 4 methods agree"}, "first_layer's_change_of_the_surface_energy_J_per_m2": {"r²SCAN+rVV10": -0.73, "PBEsol": -0.78, "rev-vdW-DF2": -0.82, "RPBE": -0.98}, "first_layer's_binding_against_free_atoms_eV": {"r²SCAN+rVV10": 3.57, "PBEsol": 3.51, "rev-vdW-DF2": 3.22, "RPBE": 2.57}, "first_layer_buried_under_the_substrate's_top_layer_over_lying_on_it_eV": {"r²SCAN+rVV10": 0.96, "PBEsol": 0.88, "rev-vdW-DF2": 0.9, "RPBE": 1.02}, "free_atom's_unpaired_electrons": {"r²SCAN+rVV10": 1.0, "PBEsol": 1.0, "rev-vdW-DF2": 1.0, "RPBE": 1.0}, "bulk_metal_cohesive_energy_eV": {"r²SCAN+rVV10": 3.17, "PBEsol": 3.09, "rev-vdW-DF2": 2.77, "RPBE": 2.02}, "in_r²SCAN+rVV10": {"surface_cell_ang": [[3.186, 0.0], [1.593, 2.759]], "bulk_metal": "fcc, with a = 4.077 Å", "principal_strains_of_the_layers_percent": {"against its own fcc (111)": [10.5, 10.5]}, "clean_slab": {"work_function_eV": 4.35}, "with 1 layer": {"neighbours_beneath_from_the_first_layer_up": ["3 Hf at 2.91 Å, and straight above Hf at a depth of 4.69 Å"], "top_layer's_other_places_over_this_one_eV": {"3 Hf at 2.91 Å": 0.01}, "Hirshfeld_moments_from_the_first_layer_up_muB": [0.0], "top_layer's_d_band_centre_within_-10_to_8_eV_of_the_Fermi_level_eV": -4.82, "work_function_eV": 3.46, "atoms_ang": ["Hf 0.000 0.000 2.000", "Hf 3.186 1.840 4.513", "Hf 0.000 0.000 7.076", "Hf 3.186 1.839 9.573", "Hf -0.001 0.000 12.093", "Hf 3.185 1.839 14.592", "Hf -0.002 -0.001 17.143", "Hf 3.184 1.838 19.579", "Ag 4.778 2.758 21.834"]}, "with 2 layers": {"neighbours_beneath_from_the_first_layer_up": ["3 Hf at 2.97 Å, and straight above Hf at a depth of 4.76 Å", "3 Ag at 2.84 Å"], "top_layer's_other_places_over_this_one_eV": {"3 Ag at 2.84 Å, and straight above Hf at a depth of 4.50 Å": 0.02}, "Hirshfeld_moments_from_the_first_layer_up_muB": [0.0, 0.0], "top_layer's_d_band_centre_within_-10_to_8_eV_of_the_Fermi_level_eV": -4.1, "work_function_eV": 4.29, "atoms_ang": ["Hf 0.000 0.000 2.000", "Hf 3.186 1.840 4.513", "Hf -0.001 0.000 7.076", "Hf 3.184 1.840 9.569", "Hf -0.002 0.001 12.097", "Hf 3.187 1.841 14.586", "Hf 0.002 0.003 17.165", "Hf 3.188 1.843 19.594", "Ag 4.781 2.763 21.928", "Ag 6.374 3.683 24.086"]}, "with 3 layers": {"neighbours_beneath_from_the_first_layer_up": ["1 Hf at 2.96 Å and 2 Hf at 2.97 Å, and straight above Hf at a depth of 4.77 Å", "3 Ag at 2.85 Å", "2 Ag at 2.80 Å and 1 Ag at 2.81 Å, and straight above Hf at a depth of 6.63 Å"], "top_layer's_other_places_over_this_one_eV": {"3 Ag at 2.81 Å, and straight above Ag at a depth of 4.31 Å": 0.01}, "Hirshfeld_moments_from_the_first_layer_up_muB": [0.0, 0.0, 0.0], "top_layer's_d_band_centre_within_-10_to_8_eV_of_the_Fermi_level_eV": -4.15, "work_function_eV": 4.35, "atoms_ang": ["Hf 0.000 0.000 2.000", "Hf 3.186 1.840 4.513", "Hf 0.003 0.004 7.076", "Hf 3.192 1.846 9.568", "Hf 0.008 0.009 12.098", "Hf 3.196 1.852 14.585", "Hf 0.013 0.016 17.162", "Hf 3.201 1.857 19.600", "Ag 4.798 2.782 21.929", "Ag 6.393 3.704 24.109", "Ag 7.987 4.625 26.226"]}, "with the buried layer": {"top_atoms_ang": ["Hf 3.186 1.840 14.645", "Hf 0.000 0.000 17.075", "Ag 3.186 1.840 19.452", "Hf 6.372 3.679 21.755"]}}, "notes_on_the_results": {"doubts": ["The clean slab is magnetic in r²SCAN+rVV10 and RPBE, which may be an artefact, and the energies there include whatever of that magnetism the metal quenches."]}, "run_times": ["r²SCAN+rVV10 relaxation of a bulk metal in the DFT code, 2 runs (1 to 2 atoms): 8 to 16 s each on 8 vCPUs (AMD EPYC).", "r²SCAN+rVV10 relaxation of a clean slab (8 atoms): 300 s on 16 vCPUs (AMD EPYC).", "r²SCAN+rVV10 relaxation of whole layers, with the search for lower states, in the DFT code, 8 runs (9 to 11 atoms): 333 to 1,318 s each on 8 vCPUs (AMD EPYC).", "r²SCAN+rVV10 relaxation of whole layers from a shifted start, with no symmetry, in the DFT code, 4 runs (9 to 11 atoms): 192 to 602 s each on 8 vCPUs (AMD EPYC).", "PBEsol relaxation of a bulk metal in the DFT code, 2 runs (1 to 2 atoms): 8 to 10 s each on 8 vCPUs (AMD EPYC).", "PBEsol relaxation of a clean slab (8 atoms): 28 s on 16 vCPUs (AMD EPYC).", "PBEsol relaxation of whole layers, with the search for lower states, in the DFT code, 4 runs (9 to 11 atoms): 221 to 345 s each on 8 vCPUs (AMD EPYC).", "PBEsol relaxation of whole layers from a shifted start, with no symmetry, in the DFT code, 4 runs (9 to 11 atoms): 96 to 313 s each on 8 vCPUs (AMD EPYC).", "rev-vdW-DF2 relaxation of a bulk metal in the DFT code, 2 runs (1 to 2 atoms): 6 to 12 s each on 8 vCPUs (AMD EPYC).", "rev-vdW-DF2 relaxation of a clean slab (8 atoms): 25 s on 16 vCPUs (AMD EPYC).", "rev-vdW-DF2 relaxation of whole layers, with the search for lower states, in the DFT code, 4 runs (9 to 11 atoms): 197 to 360 s each on 8 vCPUs (AMD EPYC).", "rev-vdW-DF2 relaxation of whole layers from a shifted start, with no symmetry, in the DFT code, 4 runs (9 to 11 atoms): 60 to 194 s each on 8 vCPUs (AMD EPYC).", "RPBE relaxation of a bulk metal in the DFT code, 2 runs (1 to 2 atoms): 8 to 22 s each on 8 vCPUs (AMD EPYC).", "RPBE relaxation of a clean slab (8 atoms): 32 s on 16 vCPUs (AMD EPYC).", "RPBE relaxation of whole layers, with the search for lower states, in the DFT code, 4 runs (9 to 11 atoms): 220 to 418 s each on 8 vCPUs (AMD EPYC).", "RPBE relaxation of whole layers from a shifted start, with no symmetry, in the DFT code, 4 runs (9 to 11 atoms): 136 to 333 s each on 8 vCPUs (AMD EPYC).", "r²SCAN+rVV10 single point of a clean slab, with the search for lower states, in the DFT code (8 atoms): 186 s on 16 vCPUs (AMD EPYC).", "r²SCAN+rVV10 states of a free atom in the DFT code (1 atoms): 28 s on 8 vCPUs (AMD EPYC).", "PBEsol single point of a clean slab, with the search for lower states, in the DFT code (8 atoms): 90 s on 16 vCPUs (AMD EPYC).", "PBEsol states of a free atom in the DFT code (1 atoms): 9 s on 8 vCPUs (AMD EPYC).", "rev-vdW-DF2 single point of a clean slab, with the search for lower states, in the DFT code (8 atoms): 69 s on 16 vCPUs (AMD EPYC).", "rev-vdW-DF2 states of a free atom in the DFT code (1 atoms): 23 s on 8 vCPUs (AMD EPYC).", "RPBE single point of a clean slab, with the search for lower states, in the DFT code (8 atoms): 120 s on 16 vCPUs (AMD EPYC).", "RPBE states of a free atom in the DFT code (1 atoms): 10 s on 8 vCPUs (AMD EPYC)."]}